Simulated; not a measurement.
{"material": "Mg3In", "structure_type": "space group Pm-3m", "space_group": "Pm-3m (221)", "method": "Plane-wave PAW DFT, on a perfect, fully ordered crystal. r²SCAN, PBEsol and RPBE each relaxed it at 0 K within its space group, and searched its primitive cell for a lower electronic or magnetic state. Each keeps its own lattice. The main method is r²SCAN, whose lattice and moments any further method takes, with no such search. Spin–orbit coupling is left out unless it's named. The values are thermal means at 295 K over the interpolated bands' Fermi surface, of both spins. ρλ is the resistivity times the mean free path if every state has the same path, and at equal specularity and reflection a lower one usually means that walls and grain boundaries cost less. Its mean is that of the mean conductivity. The ballistic conductance is per area of the named plane. Sheets are counted in the double-zone scheme where the space group sticks bands together. These values have no lab check of their own.", "conventional_cell_by_method": {"r²SCAN": {"a_A": 4.4628}, "PBEsol": {"a_A": 4.4529}, "RPBE": {"a_A": 4.5558}}, "primitive_cell_in_r²SCAN": {"vectors_A": [[4.4628, 0.0, 0.0], [0.0, 4.4628, 0.0], [0.0, 0.0, 4.4628]], "fractional_sites": [["Mg", 0.0, 0.5, 0.5], ["Mg", 0.5, 0.0, 0.5], ["Mg", 0.5, 0.5, 0.0], ["In", 0.0, 0.0, 0.0]]}, "by_method": {"r²SCAN": {"rho_lambda_1e-16_ohm_m2": 9.65, "ballistic_conductance_1e15_S_m2": {"(001)": 0.764, "(110)": 0.783, "(111)": 0.776, "mean over all planes": 0.777}, "area_of_both_spins_per_A2": 31.7, "mean_speed_1e5_m_s": 12.0, "states_per_eV_and_atom": 0.376}, "PBEsol": {"rho_lambda_1e-16_ohm_m2": 9.02, "ballistic_conductance_1e15_S_m2": {"(001)": 0.818, "(110)": 0.838, "(111)": 0.829, "mean over all planes": 0.831}, "area_of_both_spins_per_A2": 33.9, "mean_speed_1e5_m_s": 11.8, "states_per_eV_and_atom": 0.407}, "RPBE": {"rho_lambda_1e-16_ohm_m2": 9.13, "ballistic_conductance_1e15_S_m2": {"(001)": 0.809, "(110)": 0.829, "(111)": 0.819, "mean over all planes": 0.822}, "area_of_both_spins_per_A2": 33.5, "mean_speed_1e5_m_s": 11.8, "states_per_eV_and_atom": 0.428}, "r²SCAN with spin–orbit coupling": {"rho_lambda_1e-16_ohm_m2": 9.83, "ballistic_conductance_1e15_S_m2": {"(001)": 0.751, "(110)": 0.768, "(111)": 0.762, "mean over all planes": 0.763}, "area_of_both_spins_per_A2": 31.1, "mean_speed_1e5_m_s": 11.9, "states_per_eV_and_atom": 0.376}, "LAK": {"rho_lambda_1e-16_ohm_m2": 9.57, "ballistic_conductance_1e15_S_m2": {"(001)": 0.771, "(110)": 0.789, "(111)": 0.782, "mean over all planes": 0.784}, "area_of_both_spins_per_A2": 31.9, "mean_speed_1e5_m_s": 12.4, "states_per_eV_and_atom": 0.368}, "TASK": {"rho_lambda_1e-16_ohm_m2": 11.2, "ballistic_conductance_1e15_S_m2": {"(001)": 0.66, "(110)": 0.672, "(111)": 0.669, "mean over all planes": 0.67}, "area_of_both_spins_per_A2": 27.3, "mean_speed_1e5_m_s": 11.5, "states_per_eV_and_atom": 0.352}, "HSE06": {"rho_lambda_1e-16_ohm_m2": 9.33, "ballistic_conductance_1e15_S_m2": {"(001)": 0.792, "(110)": 0.81, "(111)": 0.801, "mean over all planes": 0.804}, "area_of_both_spins_per_A2": 32.8, "mean_speed_1e5_m_s": 13.1, "states_per_eV_and_atom": 0.357}}, "mean_rho_lambda": {"range_across_methods_as_percent_of_their_mean": 22.0, "over_copper's_in_the_same_functional": {"r²SCAN": 1.47, "PBEsol": 1.38, "RPBE": 1.32, "r²SCAN with spin–orbit coupling": 1.49, "LAK": 1.45, "TASK": 1.7, "HSE06": 1.42}}, "sheets_in_r²SCAN_at_0_K_with_at_least_1_percent_of_the_area": [{"copies": 1, "form": "closed, around electrons", "percent_of_the_area": 47.0, "mean_speed_1e5_m_s": 13.3}, {"copies": 1, "form": "open", "percent_of_the_area": 20.0, "mean_speed_1e5_m_s": 10.4}, {"copies": 1, "form": "closed, around electrons", "percent_of_the_area": 17.0, "mean_speed_1e5_m_s": 10.7}, {"copies": 1, "form": "closed, around electrons", "percent_of_the_area": 6.4, "mean_speed_1e5_m_s": 11.9}, {"copies": 1, "form": "closed, around electrons", "percent_of_the_area": 3.1, "mean_speed_1e5_m_s": 13.6}, {"copies": 1, "form": "closed, around electrons", "percent_of_the_area": 2.9, "mean_speed_1e5_m_s": 9.25}, {"copies": 3, "form": "closed, around holes", "percent_of_the_area": 3.4, "mean_speed_1e5_m_s": 11.3}], "percent_of_the_projected_states_within_0.1_eV_of_the_Fermi_level_in_r²SCAN": {"Mg s": 29, "Mg p": 20, "Mg d": 1, "In s": 4, "In p": 44}, "run_times": ["r²SCAN relaxation of the crystal, with a search for lower electronic states, in the DFT code (4 atoms): 31 s on 32 vCPUs (AMD EPYC 9755).", "PBEsol relaxation of the crystal, with a search for lower electronic states, in the DFT code (4 atoms): 38 s on 32 vCPUs (AMD EPYC).", "RPBE relaxation of the crystal, with a search for lower electronic states, in the DFT code (4 atoms): 46 s on 32 vCPUs (Intel Xeon).", "r²SCAN Fermi surface, in the DFT code (4 atoms): 4 s on 16 vCPUs (AMD EPYC 9R45).", "PBEsol Fermi surface, in the DFT code (4 atoms): 7 s on 16 vCPUs (Intel Xeon).", "RPBE Fermi surface, in the DFT code (4 atoms): 9 s on 16 vCPUs (Intel Xeon 6975P-C).", "r²SCAN with spin–orbit coupling Fermi surface, in the DFT code (4 atoms): 25 s on 16 vCPUs (AMD EPYC).", "LAK Fermi surface, in the DFT code (4 atoms): 18 s on 16 vCPUs (AMD EPYC).", "TASK Fermi surface, in the DFT code (4 atoms): 5 s on 16 vCPUs (AMD EPYC).", "HSE06 Fermi surface, in the DFT code (4 atoms): 8 s on 16 vCPUs (AMD EPYC 9R45)."]}